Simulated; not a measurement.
{"material": "Fm-3m Li₂O(111) on Pnma NdBO₃(011)", "family": "junctions of semiconductors and insulators", "design": {"substrate": "NdBO3", "film": "Li2O", "fit": 1}, "method": "One abrupt interface between two stoichiometric slabs in vacuum, at 0 K, with the film strained to the substrate. Indices are on the axes of each space group's standard setting. Each crystal was relaxed beforehand in r²SCAN+rVV10 in VASP. The learned potential PET-MAD ranked its faces and endings, and with D3 chose the arrangement, and but for magnetic metals and some other magnets set the film's thinning and inner displacements and each slab's far face, which DFT holds as they are. r²SCAN+rVV10 in our DFT code (PAW, 480 eV, dipole correction) relaxed up to 6 Å on each side of the interface, and the same atoms of each slab alone, for up to three pairs of endings. The values are those of the pair with the highest work of separation less the cost of its two cuts, which is the potential's less what the bare slabs gain in DFT. Band edges are those of the unstrained bulk crystals in HSE06, plus any spin–orbit shift from r²SCAN in VASP, lined up by the atoms' potentials in each slab's middle, and followed to the interface along any field there.", "check_against_measurements": {"summary": "The valence offsets were compared with published measurements on 103 pairs, whatever face was measured, and the conduction offsets on 40, many of them derived from measured gaps. They were 0.91 and 0.93 eV off (root mean square). Half of the valence offsets were within 0.38 eV, but 19 missed by over 1 eV, and the worst by 3.9 eV. Sorted afterwards, those with a face that is said to be made neutral by a partly filled plane, or with a warning of a field, did no better than predicting no change, and those with a gap of over 6 eV were about 1.2 eV off. The work and the dipole are unchecked. About a fifth of the library was added after this comparison: most of its magnets, ordered alloys and semimetals, every crystal of over 24 atoms, and those with Pr, Nd or a noble gas.", "properties": {"valence offset": {"bar": "missed, with a mean error in a change of 0.92 eV, against a bar of 0.35 and 1.76 for predicting no change", "least_change_taken_as_resolved": "0.95 eV"}, "conduction offset": {"bar": "missed, with a mean error in a change of 0.70 eV, against a bar of 0.35 and 1.42 for predicting no change", "least_change_taken_as_resolved": "0.95 eV"}}}, "known_limit": "Our DFT code often warns that a k-mesh, which is shifted off Γ, lacks the crystal's symmetry. For 107 bulk crystals with that warning, the HSE06 gaps were within 0.1 eV of VASP's. Its effect on the slabs is untested.", "warnings": ["The 4f electrons of Nd are held in the core, as for a trivalent atom, by pslibrary's PAW files with an added f projector that was set by agreement with VASP.", "In real NdBO₃, 4f levels can lie inside this gap, which may then be narrower by half an eV or more, and neither code has them.", "Nothing tests how far the two crystals would react in time, or whether this interface could be grown. Other faces, endings or oxygen contents can give very different values."], "caution": "Some of these results are doubtful; see the notes after them.", "substrate": {"formula": "NdBO3", "space_group": "Pnma", "lattice_lengths_A": [5.695, 5.04, 8.076], "face": "(011)", "cells_in_the_ending": 1, "outer_planes_before_relaxing": "Nd₂O₂, O₄ at 0.7 Å, B₄ at 1.4 Å, O₄ at 2.2 Å", "on_the_relaxed_bare_face": "each element's outermost atom lies at a depth of 0.0 Å for O, 0.2 Å for Nd and 1.3 Å for B", "hse06_gap_eV": 6.42, "r2scan_rvv10_gap_without_spin_orbit_coupling_eV": 5.26, "spin_orbit_coupling_included": true, "bare_ionisation_energy_eV": 5.77, "bare_electron_affinity_eV": -0.65}, "film": {"formula": "Li2O", "space_group": "Fm-3m", "lattice_lengths_A": [4.565, 4.565, 4.565], "face": "(111)", "cells_in_the_ending": 1, "outer_planes_before_relaxing": "Li, O at 0.7 Å, Li at 1.3 Å, Li at 2.6 Å", "on_the_relaxed_bare_face": "each element's outermost atom lies at a depth of 0.0 Å for Li and 0.6 Å for O", "note": "The lattice lengths are the unstrained crystal's, and the bare levels the strained film's.", "hse06_gap_eV": 6.67, "r2scan_rvv10_gap_without_spin_orbit_coupling_eV": 5.72, "spin_orbit_coupling_included": false, "bare_ionisation_energy_eV": 4.98, "bare_electron_affinity_eV": -1.69}, "fit": "6 cells of Li₂O(111) on 1 of NdBO₃(011), with [1-21] along [100], in 54.2 Å² and 226 atoms; the film is strained by +1.9% and −1.7% in the plane and +0.1% along its normal", "values": {"valence_offset_eV": 0.15, "conduction_offset_eV": 0.39, "work_of_separation_J_per_m2": 1.31, "shortest_distance_across_A": 1.81, "interface_dipole_eV": -0.65, "alignment": "between types I and II, as the two valence edges are nearly level"}, "standard_errors": {}, "definitions": {"valence_offset_eV": "The film's valence edge less the substrate's.", "conduction_offset_eV": "The film's conduction edge less the substrate's.", "work_of_separation_J_per_m2": "The energy to part the interface into two relaxed slabs, with the film still strained.", "shortest_distance_across_A": "The shortest distance between an atom of the substrate and one of the film.", "interface_dipole_eV": "How far joining raises the film's levels against the substrate's, from where a common vacuum level puts them."}, "search": ["the learned potential PET-MAD, with D3's dispersion, relaxed 32 placings, and has a work of separation of 1.35 J/m² for this one", "NdBO₃ ends, before relaxing and in one cell of its face, in Nd₂O₂, O₄ at 0.7 Å, B₄ at 1.4 Å, O₄ at 2.2 Å", "Li₂O ends, before relaxing and in one cell of its face, in Li, O at 0.7 Å, Li at 1.3 Å, Li at 2.6 Å", "the potential has no spin, and was given La in place of Nd"], "other_endings": [], "bonding": "shortest distance across 1.81 Å (Li–O, the film's atom first); contacts within 1.17 times their covalent radii and 0.7 Å of both atoms' shortest: Li–O 14.8 per nm² at 1.81–2.02 Å, Li–B 1.8 per nm² at 2.37 Å, O–Nd 7.4 per nm² at 2.39–2.74 Å, Li–Nd 3.7 per nm² at 2.85–2.87 Å", "structure": {"cell_A": [[5.695, 0.0, 0.0], [0.0, 9.519, 0.0], [0.0, 0.0, 51.84]], "symbols": "Nd Nd O O O O O O B B B B O O O O O O Nd Nd Nd Nd O O O O O O B B B B O O O O O O Nd Nd Nd Nd O O O O O O B B B B O O O O O O Nd Nd Nd Nd O O O O O O B B B B O O O O O O Nd Nd Nd Nd O O O O O O B B B B O O O O O O Nd Nd Li O Li Li O Li Li O Li Li O Li Li O Li Li O Li Li O Li Li O Li Li O Li Li O Li Li O Li Li O Li Li O Li Li O Li Li O Li Li O Li Li O Li Li O Li Li O Li Li O Li Li O Li Li O Li Li O Li Li O Li Li O Li Li O Li Li O Li Li O Li Li O Li Li O Li Li O Li Li O Li Li O Li Li O Li Li O Li Li O Li Li O Li Li O Li Li O Li Li O Li Li O Li Li O Li", "substrate_atoms": 100, "positions_from_the_learned_potential_A": [[1.45, 2.32, 6.72], [1.4, 7.08, 6.72], [0.69, 4.68, 6.59], [2.15, 9.43, 6.59], [3.36, 5.96, 7.3], [5.19, 1.2, 7.3], [3.36, 3.52, 7.34], [5.18, 8.28, 7.33], [3.35, 4.75, 7.92], [5.19, 9.51, 7.92], [2.3, 9.44, 7.95], [0.54, 4.68, 7.95], [2.3, 1.11, 8.64], [0.54, 5.87, 8.64], [2.25, 8.27, 8.68], [0.59, 3.51, 8.68], [5.14, 0.01, 9.32], [3.4, 4.77, 9.33], [4.26, 2.39, 9.45], [4.29, 7.15, 9.45], [1.49, 4.86, 10.89], [1.36, 0.1, 10.89], [0.52, 7.2, 11.06], [2.33, 2.44, 11.06], [3.42, 8.56, 11.61], [5.12, 3.8, 11.61], [3.35, 6.19, 11.69], [5.19, 1.43, 11.69], [3.33, 7.41, 12.33], [5.22, 2.65, 12.33], [2.37, 2.47, 12.43], [0.48, 7.23, 12.43], [2.34, 3.69, 13.07], [0.5, 8.45, 13.07], [2.27, 1.32, 13.16], [0.58, 6.08, 13.16], [5.19, 2.68, 13.7], [3.35, 7.44, 13.7], [4.23, 5.03, 13.81], [4.32, 0.27, 13.81], [1.47, 7.52, 15.22], [1.38, 2.76, 15.22], [0.5, 0.35, 15.34], [2.34, 5.11, 15.34], [3.42, 1.71, 15.88], [5.12, 6.47, 15.88], [3.35, 8.86, 15.97], [5.19, 4.1, 15.97], [3.33, 0.55, 16.6], [5.22, 5.31, 16.6], [2.37, 5.14, 16.71], [0.48, 0.38, 16.71], [2.34, 6.36, 17.35], [0.5, 1.6, 17.35], [2.27, 3.99, 17.43], [0.58, 8.75, 17.43], [5.19, 5.35, 17.98], [3.35, 0.59, 17.98], [4.23, 7.69, 18.09], [4.32, 2.93, 18.09], [1.47, 0.67, 19.5], [1.38, 5.43, 19.5], [0.5, 3.02, 19.61], [2.34, 7.78, 19.61], [3.42, 4.38, 20.16], [5.12, 9.14, 20.16], [3.35, 2.01, 20.24], [5.19, 6.76, 20.24], [3.33, 3.22, 20.88], [5.22, 7.98, 20.88], [2.37, 7.81, 20.99], [0.48, 3.05, 20.99], [2.34, 9.03, 21.62], [0.5, 4.27, 21.62], [2.27, 6.66, 21.72], [0.59, 1.91, 21.71], [5.21, 8.01, 22.26], [3.35, 3.26, 22.25], [4.23, 0.83, 22.43], [4.32, 5.61, 22.45], [1.43, 3.33, 23.8], [1.39, 8.02, 23.9], [0.45, 5.62, 24.17], [2.33, 0.89, 23.99], [3.5, 7.03, 24.48], [5.05, 2.31, 24.44], [3.26, 4.68, 24.67], [5.24, 9.48, 24.67], [3.46, 5.92, 25.26], [5.18, 1.21, 25.23], [2.32, 0.9, 25.36], [0.55, 5.66, 25.57], [2.15, 2.12, 25.99], [0.72, 6.9, 26.12], [2.36, 9.27, 26.08], [0.58, 4.46, 26.25], [5.16, 1.35, 26.6], [3.71, 5.96, 26.59], [3.89, 3.5, 26.85], [4.48, 8.35, 26.85], [2.26, 2.91, 45.25], [3.2, 1.33, 44.62], [1.3, 4.5, 43.96], [3.18, 1.33, 42.65], [1.29, 4.5, 42.0], [2.23, 2.91, 41.35], [1.27, 4.5, 40.04], [2.22, 2.91, 39.38], [3.16, 1.33, 38.72], [2.22, 2.91, 37.41], [3.16, 1.33, 36.75], [1.27, 4.5, 36.09], [3.16, 1.33, 34.77], [1.27, 4.5, 34.11], [2.22, 2.91, 33.45], [1.24, 4.48, 32.16], [2.2, 2.89, 31.45], [3.15, 1.24, 30.81], [1.96, 2.82, 29.39], [0.14, 3.04, 28.79], [1.05, 4.77, 28.06], [2.26, 6.09, 45.25], [3.2, 4.5, 44.62], [1.3, 7.68, 43.96], [3.18, 4.5, 42.65], [1.29, 7.67, 42.0], [2.23, 6.09, 41.35], [1.27, 7.67, 40.04], [2.22, 6.09, 39.38], [3.16, 4.5, 38.72], [2.22, 6.09, 37.41], [3.16, 4.5, 36.75], [1.27, 7.67, 36.09], [3.16, 4.5, 34.77], [1.27, 7.67, 34.11], [2.22, 6.09, 33.45], [1.25, 7.73, 32.13], [2.21, 6.08, 31.52], [3.1, 4.49, 30.89], [2.15, 6.09, 29.61], [0.3, 6.12, 29.02], [1.37, 7.45, 27.96], [5.11, 4.5, 45.25], [0.35, 2.91, 44.62], [4.15, 6.09, 43.96], [0.34, 2.91, 42.65], [4.13, 6.09, 42.0], [5.08, 4.5, 41.35], [4.11, 6.09, 40.04], [5.06, 4.5, 39.38], [0.32, 2.91, 38.72], [5.06, 4.5, 37.41], [0.32, 2.91, 36.75], [4.11, 6.09, 36.09], [0.32, 2.91, 34.77], [4.11, 6.09, 34.11], [5.06, 4.5, 33.45], [4.09, 6.09, 32.16], [5.03, 4.46, 31.5], [0.32, 2.84, 30.86], [5.16, 4.61, 29.63], [3.16, 4.4, 28.95], [4.08, 6.01, 28.39], [2.26, 9.26, 45.25], [3.2, 7.67, 44.62], [1.3, 1.33, 43.96], [3.18, 7.67, 42.65], [1.29, 1.33, 42.0], [2.23, 9.26, 41.35], [1.27, 1.33, 40.04], [2.22, 9.26, 39.38], [3.16, 7.67, 38.72], [2.22, 9.26, 37.41], [3.16, 7.67, 36.75], [1.27, 1.33, 36.09], [3.16, 7.67, 34.77], [1.27, 1.33, 34.11], [2.22, 9.26, 33.45], [1.26, 1.3, 32.15], [2.21, 9.26, 31.46], [3.19, 7.67, 30.85], [2.33, 9.18, 29.45], [0.42, 9.07, 28.65], [0.77, 2.7, 27.02], [5.11, 7.67, 45.25], [0.35, 6.09, 44.62], [4.15, 9.26, 43.96], [0.34, 6.09, 42.65], [4.13, 9.26, 42.0], [5.08, 7.67, 41.35], [4.11, 9.26, 40.04], [5.06, 7.67, 39.38], [0.32, 6.09, 38.72], [5.06, 7.67, 37.41], [0.32, 6.09, 36.75], [4.11, 9.26, 36.09], [0.32, 6.09, 34.77], [4.11, 9.26, 34.11], [5.06, 7.67, 33.45], [4.14, 9.27, 32.15], [5.06, 7.7, 31.5], [0.31, 6.13, 30.93], [5.14, 7.69, 29.57], [3.24, 7.61, 28.86], [1.76, 0.66, 27.66], [5.11, 1.33, 45.25], [0.35, 9.26, 44.62], [4.15, 2.92, 43.96], [0.34, 9.26, 42.65], [4.13, 2.91, 42.0], [5.08, 1.33, 41.35], [4.11, 2.91, 40.04], [5.06, 1.33, 39.38], [0.32, 9.26, 38.72], [5.06, 1.33, 37.41], [0.32, 9.26, 36.75], [4.11, 2.91, 36.09], [0.32, 9.26, 34.77], [4.11, 2.91, 34.11], [5.06, 1.33, 33.45], [4.09, 2.89, 32.19], [5.03, 1.36, 31.48], [0.3, 9.4, 30.67], [5.08, 1.13, 28.57], [3.13, 1.41, 28.84], [4.12, 2.76, 29.6]], "relaxed_positions_A": [[1.45, 2.32, 6.72], [1.4, 7.08, 6.72], [0.69, 4.68, 6.59], [2.15, 9.43, 6.59], [3.36, 5.96, 7.3], [5.19, 1.2, 7.3], [3.36, 3.52, 7.34], [5.18, 8.28, 7.33], [3.35, 4.75, 7.92], [5.19, 9.51, 7.92], [2.3, 9.44, 7.95], [0.54, 4.68, 7.95], [2.3, 1.11, 8.64], [0.54, 5.87, 8.64], [2.25, 8.27, 8.68], [0.59, 3.51, 8.68], [5.14, 0.01, 9.32], [3.4, 4.77, 9.33], [4.26, 2.39, 9.45], [4.29, 7.15, 9.45], [1.49, 4.86, 10.89], [1.36, 0.1, 10.89], [0.52, 7.2, 11.06], [2.33, 2.44, 11.06], [3.42, 8.56, 11.61], [5.12, 3.8, 11.61], [3.35, 6.19, 11.69], [5.19, 1.43, 11.69], [3.33, 7.41, 12.33], [5.22, 2.65, 12.33], [2.37, 2.47, 12.43], [0.48, 7.23, 12.43], [2.34, 3.69, 13.07], [0.5, 8.45, 13.07], [2.27, 1.32, 13.16], [0.58, 6.08, 13.16], [5.19, 2.68, 13.7], [3.35, 7.44, 13.7], [4.23, 5.03, 13.81], [4.32, 0.27, 13.81], [1.47, 7.52, 15.22], [1.38, 2.76, 15.22], [0.5, 0.35, 15.34], [2.34, 5.11, 15.34], [3.42, 1.71, 15.88], [5.12, 6.47, 15.88], [3.35, 8.86, 15.97], [5.19, 4.1, 15.97], [3.33, 0.55, 16.6], [5.22, 5.31, 16.6], [2.37, 5.14, 16.71], [0.48, 0.38, 16.71], [2.34, 6.36, 17.35], [0.5, 1.6, 17.35], [2.27, 3.99, 17.43], [0.58, 8.75, 17.43], [5.19, 5.35, 17.98], [3.35, 0.59, 17.98], [4.23, 7.69, 18.09], [4.32, 2.93, 18.09], [1.47, 0.67, 19.5], [1.38, 5.43, 19.5], [0.5, 3.02, 19.61], [2.34, 7.78, 19.61], [3.42, 4.38, 20.16], [5.12, 9.14, 20.16], [3.35, 2.01, 20.24], [5.19, 6.76, 20.24], [3.33, 3.22, 20.88], [5.22, 7.98, 20.88], [2.37, 7.81, 20.99], [0.48, 3.05, 20.99], [2.34, 9.03, 21.62], [0.5, 4.27, 21.62], [2.26, 6.65, 21.71], [0.59, 1.9, 21.7], [5.21, 8.01, 22.25], [3.35, 3.26, 22.25], [4.24, 0.83, 22.37], [4.32, 5.61, 22.39], [1.44, 3.33, 23.72], [1.4, 8.04, 23.81], [0.44, 5.62, 24.03], [2.36, 0.9, 23.89], [3.47, 7.03, 24.37], [5.08, 2.29, 24.32], [3.25, 4.67, 24.58], [5.26, 9.46, 24.59], [3.44, 5.92, 25.15], [5.19, 1.2, 25.13], [2.36, 0.92, 25.26], [0.53, 5.68, 25.42], [2.2, 2.15, 25.88], [0.68, 6.93, 25.97], [2.4, 9.28, 25.97], [0.55, 4.47, 26.11], [5.13, 1.35, 26.5], [3.72, 5.97, 26.48], [3.93, 3.52, 26.7], [4.47, 8.32, 26.71], [2.25, 2.9, 45.16], [3.18, 1.31, 44.54], [1.28, 4.49, 43.88], [3.17, 1.31, 42.57], [1.27, 4.49, 41.91], [2.21, 2.9, 41.26], [1.25, 4.49, 39.96], [2.2, 2.9, 39.3], [3.15, 1.31, 38.64], [2.2, 2.9, 37.32], [3.15, 1.31, 36.66], [1.25, 4.49, 36.0], [3.15, 1.31, 34.68], [1.25, 4.49, 34.02], [2.2, 2.9, 33.36], [1.22, 4.47, 32.05], [2.18, 2.88, 31.35], [3.13, 1.23, 30.7], [1.93, 2.8, 29.24], [0.1, 3.03, 28.64], [1.08, 4.77, 27.93], [2.25, 6.07, 45.16], [3.18, 4.49, 44.54], [1.28, 7.66, 43.88], [3.17, 4.48, 42.57], [1.27, 7.66, 41.91], [2.21, 6.07, 41.26], [1.25, 7.66, 39.96], [2.2, 6.07, 39.3], [3.15, 4.49, 38.64], [2.2, 6.07, 37.32], [3.15, 4.49, 36.66], [1.25, 7.66, 36.0], [3.15, 4.49, 34.68], [1.25, 7.66, 34.02], [2.2, 6.07, 33.36], [1.23, 7.72, 32.02], [2.19, 6.07, 31.41], [3.07, 4.48, 30.74], [2.12, 6.11, 29.48], [0.28, 6.1, 28.9], [1.37, 7.45, 27.8], [5.09, 4.49, 45.16], [0.34, 2.9, 44.54], [4.13, 6.07, 43.88], [0.32, 2.9, 42.57], [4.12, 6.07, 41.91], [5.06, 4.49, 41.26], [4.1, 6.07, 39.96], [5.05, 4.49, 39.3], [0.3, 2.9, 38.64], [5.05, 4.49, 37.32], [0.3, 2.9, 36.66], [4.1, 6.07, 36.0], [0.3, 2.9, 34.68], [4.1, 6.07, 34.02], [5.05, 4.49, 33.36], [4.07, 6.07, 32.05], [5.01, 4.45, 31.38], [0.29, 2.82, 30.75], [5.16, 4.59, 29.5], [3.12, 4.37, 28.78], [4.04, 6.0, 28.27], [2.25, 9.25, 45.16], [3.18, 7.66, 44.54], [1.28, 1.31, 43.88], [3.17, 7.66, 42.57], [1.27, 1.31, 41.91], [2.21, 9.24, 41.26], [1.25, 1.31, 39.96], [2.2, 9.25, 39.3], [3.15, 7.66, 38.64], [2.2, 9.25, 37.32], [3.15, 7.66, 36.66], [1.25, 1.31, 36.0], [3.15, 7.66, 34.68], [1.25, 1.31, 34.02], [2.2, 9.25, 33.36], [1.25, 1.28, 32.05], [2.19, 9.24, 31.35], [3.18, 7.66, 30.73], [2.33, 9.17, 29.32], [0.39, 9.03, 28.48], [0.78, 2.7, 26.88], [5.09, 7.66, 45.16], [0.34, 6.07, 44.54], [4.13, 9.25, 43.88], [0.32, 6.07, 42.57], [4.12, 9.24, 41.91], [5.06, 7.66, 41.26], [4.1, 9.25, 39.96], [5.05, 7.66, 39.3], [0.3, 6.07, 38.64], [5.05, 7.66, 37.32], [0.3, 6.07, 36.66], [4.1, 9.25, 36.0], [0.3, 6.07, 34.68], [4.1, 9.25, 34.02], [5.05, 7.66, 33.36], [4.13, 9.26, 32.04], [5.04, 7.69, 31.4], [0.29, 6.12, 30.81], [5.12, 7.68, 29.43], [3.23, 7.6, 28.73], [1.75, 0.64, 27.53], [5.09, 1.31, 45.16], [0.34, 9.25, 44.54], [4.13, 2.9, 43.88], [0.32, 9.24, 42.57], [4.12, 2.9, 41.91], [5.06, 1.31, 41.26], [4.1, 2.9, 39.96], [5.05, 1.31, 39.3], [0.3, 9.25, 38.64], [5.05, 1.31, 37.32], [0.3, 9.25, 36.66], [4.1, 2.9, 36.0], [0.3, 9.25, 34.68], [4.1, 2.9, 34.02], [5.05, 1.31, 33.36], [4.07, 2.88, 32.08], [5.02, 1.35, 31.4], [0.27, 9.38, 30.55], [5.04, 1.11, 28.41], [3.09, 1.37, 28.74], [4.09, 2.75, 29.43]], "largest_force_eV_per_A": 0.074}, "notes_on_the_results": {"warnings": ["The joined cell has rearranged, moving an atom of Li in Li₂O by 2.6 Å, and another search could end elsewhere.", "The crystals have begun to react or mix, and the values include that. These atoms have lost at least half of their shortest bonds to their own crystal, and are bonded to the other: 1 Li of Li₂O (from O to O)."]}, "run_times": ["structure search with the learned potential PET-MAD and D3 (226 atoms): 787 s on 16 vCPUs (Intel Xeon).", "r²SCAN+rVV10 potentials and edges of a bulk crystal in our DFT code, 2 runs (3 to 20 atoms): 4 to 11 s each on 16 vCPUs (AMD EPYC, Intel Xeon).", "HSE06 band edges of a bulk crystal in our DFT code (20 atoms): 146 s on 16 vCPUs (AMD EPYC).", "HSE06 band edges of a bulk crystal in our DFT code (3 atoms): 4 s on 16 vCPUs (AMD EPYC).", "r²SCAN+rVV10 relaxation of a slab in our DFT code, 3 runs (100 to 226 atoms): 31 to 629 s each on 16 vCPUs (AMD EPYC).", "r²SCAN+rVV10 single point of a slab in our DFT code, 3 runs (100 to 226 atoms): 31 to 109 s each on 16 vCPUs (AMD EPYC, Intel Xeon)."]}